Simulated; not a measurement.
{"material": "amorphous Sb₁₆Se₈₄", "family": "chalcogenide glasses", "design": {"Ge": 0, "As": 0, "Sb": 16, "Si": 0, "Ga": 0, "chalcogens": {"Se": 100}}, "nominal_atomic_percent": {"Sb": 16, "Se": 84.0}, "method": "One small cell of this glass. Two learned potentials were used, both NEPs fitted to r²SCAN-D3. The second is the first, fitted further with 1,739 structures of Sb with S, Se or Te. The second quenched this cell from the melt, at the density of its own larger glasses. The first's quench, which is also among the runs, only gave the glass's own record its density. r²SCAN-D3 in the DFT code relaxed the atoms without spin, with the volume held, and HSE06 was run on the result. A gap lies between a cell's highest filled and lowest empty levels at Γ. The gap without tail states leaves about four orbitals per hundred atoms out of each band. The formation energy is from the elements' crystals, with no correction. The quench is many orders of magnitude faster than any real melt's, and the glass has no hydrogen or pores, so a deposited film may be denser or lighter. This composition may crystallise or unmix when it is really melted. The potentials' structures are approximate, which can leave the gaps a little too narrow, and the second's haven't been compared with measurements. No glass with Sb and without Ge was compared with measurements.", "check_against_measurements": "None of these values has been checked against measurements.", "atoms_in_the_cell": {"Sb": 14, "Se": 69}, "shows_crystalline_order": false, "formation_energy_ev_per_atom": -0.021, "r2scan_gap_ev": null, "r2scan_gap_without_tail_states_ev": 1.638, "hse06_gap_ev": null, "hse06_gap_without_tail_states_ev": 2.189, "relaxation": {"converged": true, "largest_force_left_ev_per_angstrom": 0.024}, "structure_from_the_learned_potential": {"cubic_cell_side_angstrom": 13.864, "positions_angstrom": {"Sb": [[11.142, 3.482, 4.006], [2.31, 6.157, 12.448], [11.72, 1.595, 7.144], [3.107, 4.31, 8.333], [7.764, 6.53, 1.721], [7.353, 8.681, 5.223], [9.786, 6.338, 6.853], [8.776, 6.829, 10.509], [13.601, 6.438, 8.444], [1.016, 2.831, 5.104], [12.194, 3.479, 11.38], [13.176, 4.79, 1.268], [7.062, 3.779, 7.589], [10.752, 13.63, 11.568]], "Se": [[10.779, 10.345, 13.38], [8.372, 4.011, 1.382], [2.664, 1.812, 10.907], [0.35, 8.364, 10.149], [4.297, 8.474, 3.179], [0.083, 3.092, 13.234], [4.628, 9.646, 7.283], [6.718, 1.178, 7.543], [7.714, 11.448, 11.64], [6.558, 5.798, 3.956], [11.031, 0.823, 0.104], [3.414, 2.467, 13.088], [9.933, 8.425, 4.528], [10.75, 8.515, 10.153], [4.74, 5.758, 9.769], [3.403, 12.142, 11.575], [4.649, 6.079, 13.689], [2.938, 1.181, 4.235], [6.026, 0.332, 0.638], [7.582, 10.544, 9.487], [8.673, 0.368, 8.532], [13.338, 2.301, 3.041], [6.065, 12.073, 5.068], [8.011, 11.145, 5.972], [0.89, 11.11, 7.554], [10.802, 8.588, 7.823], [6.222, 3.994, 10.184], [0.229, 0.783, 6.491], [9.987, 4.977, 9.136], [7.438, 7.301, 7.445], [1.023, 13.596, 0.593], [4.357, 2.6, 3.02], [10.309, 1.236, 4.977], [10.617, 11.27, 1.681], [10.158, 6.974, 2.679], [12.986, 6.973, 13.584], [12.349, 11.174, 4.924], [8.867, 1.399, 10.666], [4.05, 0.08, 10.225], [8.572, 9.648, 12.969], [4.486, 11.941, 6.794], [12.205, 4.105, 6.346], [11.245, 12.062, 6.835], [6.248, 1.257, 2.778], [5.376, 9.643, 9.514], [1.929, 6.252, 7.06], [12.707, 1.093, 10.457], [9.552, 13.326, 1.31], [12.764, 11.776, 8.605], [1.109, 11.961, 11.075], [4.786, 3.993, 6.384], [0.356, 4.479, 10.037], [5.72, 7.872, 12.679], [0.082, 11.848, 13.205], [8.033, 4.167, 4.793], [2.627, 7.998, 10.52], [2.441, 11.723, 3.473], [13.34, 6.396, 3.677], [8.771, 4.032, 12.938], [1.772, 5.94, 3.656], [5.699, 9.821, 1.836], [10.022, 6.043, 12.728], [3.017, 12.677, 1.392], [1.939, 4.774, 1.608], [2.215, 9.497, 2.807], [5.745, 2.13, 13.014], [1.2, 8.009, 0.076], [4.599, 9.727, 13.643], [0.02, 9.71, 5.886]]}}, "structure_relaxed_by_dft": {"cubic_cell_side_angstrom": 13.864, "positions_angstrom": {"Sb": [[11.027, 3.686, 3.963], [2.332, 6.092, 12.776], [12.109, 2.07, 7.127], [3.031, 4.262, 8.418], [8.042, 6.317, 1.746], [6.908, 8.563, 5.313], [9.902, 6.57, 6.851], [9.043, 6.917, 10.635], [13.435, 6.292, 8.725], [1.454, 2.666, 4.722], [12.259, 3.066, 11.412], [13.555, 4.01, 1.355], [6.849, 3.724, 7.535], [10.345, 13.355, 11.357]], "Se": [[11.019, 10.05, 13.087], [8.787, 3.888, 1.301], [2.812, 1.863, 11.118], [0.243, 7.849, 10.729], [3.502, 9.685, 3.814], [0.302, 2.608, 13.142], [4.446, 9.468, 7.615], [6.795, 1.102, 7.375], [7.6, 11.03, 11.863], [6.893, 5.643, 3.961], [10.389, 0.538, 13.768], [3.763, 2.736, 13.237], [9.178, 8.979, 4.014], [11.065, 8.494, 10.18], [4.568, 5.54, 10.079], [4.383, 12.465, 11.226], [4.668, 6.359, 0.138], [3.301, 0.845, 4.386], [5.789, 13.826, 0.622], [7.601, 10.221, 9.671], [8.931, 1.161, 8.308], [13.44, 1.956, 2.956], [5.728, 12.073, 5.391], [7.658, 11.013, 6.117], [0.417, 10.667, 6.128], [10.988, 8.792, 7.849], [6.048, 3.706, 10.071], [0.52, 1.005, 6.461], [10.014, 5.129, 8.982], [7.476, 7.245, 7.478], [0.492, 13.116, 13.227], [5.146, 2.187, 3.674], [10.379, 1.48, 5.141], [11.25, 11.032, 1.371], [10.19, 7.055, 3.035], [13.098, 7.611, 1.127], [11.529, 12.241, 5.068], [8.614, 1.294, 10.671], [4.551, 0.717, 10.195], [8.766, 9.373, 13.12], [4.175, 11.752, 7.189], [12.483, 4.443, 5.981], [11.432, 12.665, 7.36], [6.571, 0.616, 2.762], [5.38, 9.297, 9.743], [1.805, 6.331, 7.435], [12.529, 0.633, 10.51], [9.587, 12.645, 1.24], [13.424, 11.431, 8.134], [2.326, 11.777, 10.293], [4.638, 4.38, 6.36], [0.037, 3.811, 9.537], [5.515, 8.345, 13.121], [1.067, 11.115, 12.151], [8.388, 3.873, 4.696], [2.608, 7.892, 10.917], [0.994, 12.488, 3.026], [13.602, 6.653, 3.465], [8.877, 4.177, 12.822], [1.973, 6.378, 3.281], [5.14, 10.626, 2.342], [10.465, 5.933, 12.61], [2.05, 13.344, 1.097], [2.231, 4.41, 1.878], [1.464, 10.205, 2.823], [5.911, 1.94, 13.216], [1.334, 8.081, 0.383], [4.324, 10.146, 0.215], [12.244, 9.992, 5.115]]}}, "notes_on_the_results": {"why_null": "Values of r2scan_gap_ev and hse06_gap_ev that aren't known to be sound are left out."}, "run_times": ["the first learned potential's quench at 0.5 K/ps in LAMMPS, 4 melts to a run, 4 runs (400 atoms): 5,375 to 6,196 s each on 4 vCPUs (AMD EPYC).", "the second learned potential's quench at 0.5 K/ps in LAMMPS, 16 melts to a run: 7,482 s on 16 vCPUs (AMD EPYC).", "the second learned potential's quench of small cells in LAMMPS, 6 cells to a run: 124 s on 8 vCPUs (AMD EPYC).", "r²SCAN-D3 relaxation of the atoms in the DFT code, 6 cells to a run: 1,274 s on 16 vCPUs (Intel Xeon).", "HSE06 single point, 6 cells to a run: 183 s on 16 vCPUs (AMD EPYC).", "r²SCAN-D3 single point, 6 cells to a run: 44 s on 16 vCPUs (AMD EPYC)."]}